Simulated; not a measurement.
{"formula": "Sc5SnS4", "space_group": "I4/m", "property": "plasma frequency and Fermi velocity", "method": {"name": "r²SCAN", "program": "Our DFT code and BoltzTraP2 26.3.1", "known_error": "In our tests on 28 metals, its plasma frequencies missed the measured ones by 13% in the median and were mostly too high, most of all in the magnets Fe and FeSn, at 1.7 and 2.6 times the measured."}, "notes": ["BoltzTraP2 interpolated the bands from 395 irreducible k-points. The sums over the Fermi surface are at 300 K, without spin–orbit coupling. The plasma frequency is Drude's, unscreened. All electrons are taken to have one mean free path λ, which isn't calculated. Correlations that make electrons heavier are left out."], "structure": {"cell": {"a": 8.464, "c": 5.385}, "sites": [["Sc", "2a", 0, 0, 0], ["Sc", "8h", 0.1873, 0.3959, 0], ["Sn", "2b", 0, 0, 0.5], ["S", "8h", 0.1037, 0.6989, 0]], "relaxed_in": "r²SCAN", "starting_structure": "a guess, made by putting other elements into a known structure and scaling its cell"}, "values": {"plasma_frequency_eV": 4.09, "rms_fermi_velocity_1e5_m_per_s": 5.26, "resistivity_times_mean_free_path_1e-16_ohm_m2": 16.3, "lowest_plasma_frequency_eV": 3.87, "highest_plasma_frequency_eV": 4.51, "resistivity_times_mean_free_path_along_best_axis_1e-16_ohm_m2": 13.6, "resistivity_times_mean_free_path_along_worst_axis_1e-16_ohm_m2": 18.2}, "ground_state": {"method": "r²SCAN", "program": "our DFT code", "energy_above_hull_meV_per_atom": 95, "magnetic_order": "none"}, "repeats": [{"of": "a sum over the Fermi surface", "report": ["Fermi surface at 300 K, on the structure that our DFT code relaxed, by BoltzTraP2 on VASP's bands in r²SCAN without spin–orbit coupling.", "The plasma frequency is 3.91 eV in the ab plane and 4.52 along c, with a root mean square of 4.12. The root-mean-square velocity is 5.29 × 10⁵ m/s. On its own k-mesh and at 300 K, this sum has 0.45 states per eV and atom at the Fermi level.", "With one mean free path for all electrons, the resistivity times that path is 17.7 × 10⁻¹⁶ Ω m² in the ab plane and 13.5 along c, with a harmonic mean of 16.0.", "Each run chooses its own uniform k-mesh, which here has 8,788 points, so part of any difference from another run may be the mesh's."], "run_times": {"this_calculation": ["BoltzTraP2, band interpolation and Boltzmann transport, 4 runs (10 atoms, 6 bands): from 4 s (60 irreducible k-points) to 10 s (1,155 irreducible k-points) on 4 vCPUs (AMD EPYC), summing to 25 s."]}}], "notes_on_the_results": {"notes": ["The plasma frequency is 3.87 eV in the ab plane and 4.51 along c, with a root mean square of 4.09. On their own k-mesh, these sums have 0.45 states per eV and atom at the Fermi level.", "The resistivity times λ is 18.2 × 10⁻¹⁶ Ω m² in the ab plane and 13.6 along c, with a harmonic mean of 16.3."]}, "run_times": {"this_property": ["Our DFT code, r²SCAN single point with band energies (10 atoms, 256 k-points, bands at 60 k-points): 18 s on 4 vCPUs (AMD EPYC).", "Our DFT code, r²SCAN single point with band energies, 4 runs (10 atoms, 256 k-points): from 9 s (bands at 168 k-points) to 13 s (bands at 320 k-points) on 16 vCPUs (AMD EPYC), summing to 45 s.", "BoltzTraP2, band interpolation and Boltzmann transport, 3 runs (10 atoms, 6 bands): from 3 s (60 irreducible k-points) to 5 s (395 irreducible k-points) on 4 vCPUs (AMD EPYC), summing to 13 s.", "Together these used 14 vCPU-minutes."]}}